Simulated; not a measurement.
{"series": "Paramagnetic pairs with a vacancy of Y in bixbyite Y₂O₃, at the charge -1", "what_changes": "its partner (a small v is a vacancy)", "about": "These values are gathered from the members' own records, and the series may have further members that aren't given here. A pair of members is compared in the methods that have both. The methods disagree on it if two put it in opposite orders, each by more than any stated margin, and it's otherwise too close to tell if one is within that margin. Signs are counted likewise. A percentage is null where the mean size is within the margin. Agreement between methods doesn't show that they're right.", "quantities": [{"quantity": "the principal hyperfine coupling of ¹⁷O, for the shell and along the axis where it's largest in HSE06, in MHz", "methods_and_checks": ["These are calculated by DFT in VASP, in HSE06, a dielectric-dependent PBE0, r²SCAN and PBEsol, all at HSE06's static structure, with no spin–orbit coupling. Even in the hybrids, a small isotropic part can be off by tens of per cent or more for that reason, as each record's tests on radicals show. Each cell has one k-point. For the same spin density a coupling goes as 1/S. Against measured couplings, HSE06's median error in size was 7% for nuclei other than transition-metal guests' own, which passed our check, and 39% for those, which missed it: d³ and d⁵ ions were too small, and the d⁷ and d⁸ ions of Co, Ni and Cu too large."], "members": [{"member": "F_O, S = 1/2", "note": "on site 1 of Y's 2 kinds (6 O at a mean 2.28 Å in the crystal); never the lowest charge", "HSE06": -293.0, "DD-PBE0": -297.0, "r²SCAN": -314.0, "PBEsol": -195.0}, {"member": "Ge_Y, S = 1/2", "note": "on site 1 of Y's 2 kinds (6 O at a mean 2.28 Å in the crystal) and site 2 of Y's 2 kinds (6 O at a mean 2.28 Å in the crystal); never the lowest charge", "HSE06": -294.0, "DD-PBE0": -297.0, "r²SCAN": -335.0, "PBEsol": -232.0}, {"member": "H_i, S = 1/2", "note": "on site 2 of Y's 2 kinds (6 O at a mean 2.28 Å in the crystal); never the lowest charge", "HSE06": -297.0, "DD-PBE0": -301.0, "r²SCAN": -317.0, "PBEsol": -199.0}, {"member": "Hf_Y, S = 1/2", "note": "on site 1 of Y's 2 kinds (6 O at a mean 2.28 Å in the crystal) and site 2 of Y's 2 kinds (6 O at a mean 2.28 Å in the crystal); never the lowest charge", "HSE06": -293.0, "DD-PBE0": -297.0, "r²SCAN": -313.0, "PBEsol": -194.0}, {"member": "N_O, S = 1/2", "note": "on site 2 of Y's 2 kinds (6 O at a mean 2.28 Å in the crystal); never the lowest charge", "HSE06": -98.3, "DD-PBE0": -98.6, "r²SCAN": -112.0, "PBEsol": -87.9}, {"member": "Si_Y, S = 1/2", "note": "on site 1 of Y's 2 kinds (6 O at a mean 2.28 Å in the crystal) and site 2 of Y's 2 kinds (6 O at a mean 2.28 Å in the crystal); never the lowest charge", "HSE06": -295.0, "DD-PBE0": -298.0, "r²SCAN": -337.0, "PBEsol": -235.0}, {"member": "Zr_Y, S = 1/2", "note": "on site 1 of Y's 2 kinds (6 O at a mean 2.28 Å in the crystal) and site 2 of Y's 2 kinds (6 O at a mean 2.28 Å in the crystal); a small coupling of Zr is rough; never the lowest charge", "HSE06": -293.0, "DD-PBE0": -297.0, "r²SCAN": -314.0, "PBEsol": -194.0}], "agreement": {"margin": 1.0, "all methods": {"on_each_member's_sign": {"agree": 7, "disagree": 0}, "on_each_pair's_order": {"agree": 9, "disagree": 2, "too_close_to_tell": 10}}, "DD-PBE0 against HSE06": {"on_each_member's_sign": {"agree": 7, "disagree": 0}, "on_each_pair's_order": {"agree": 11, "disagree": 0, "too_close_to_tell": 10}, "mean_difference": -3.19, "mean_absolute_difference_as_percent_of_the_mean_size": 1.2, "mean_absolute_difference_in_changes_between_members_as_percent_of_their_mean_size": 2.3}, "r²SCAN against HSE06": {"on_each_member's_sign": {"agree": 7, "disagree": 0}, "on_each_pair's_order": {"agree": 12, "disagree": 2, "too_close_to_tell": 7}, "mean_difference": -25.5, "mean_absolute_difference_as_percent_of_the_mean_size": 9.6, "mean_absolute_difference_in_changes_between_members_as_percent_of_their_mean_size": 21.3}, "PBEsol against HSE06": {"on_each_member's_sign": {"agree": 7, "disagree": 0}, "on_each_pair's_order": {"agree": 12, "disagree": 2, "too_close_to_tell": 7}, "mean_difference": 75.2, "mean_absolute_difference_as_percent_of_the_mean_size": 28.3, "mean_absolute_difference_in_changes_between_members_as_percent_of_their_mean_size": 63.2}}}, {"quantity": "the principal hyperfine coupling of ⁸⁹Y, for the shell and along the axis where it's largest in HSE06, in MHz", "methods_and_checks": ["These are calculated by DFT in VASP, in HSE06, a dielectric-dependent PBE0, r²SCAN and PBEsol, all at HSE06's static structure, with no spin–orbit coupling. Even in the hybrids, a small isotropic part can be off by tens of per cent or more for that reason, as each record's tests on radicals show. Each cell has one k-point. For the same spin density a coupling goes as 1/S. Against measured couplings, HSE06's median error in size was 7% for nuclei other than transition-metal guests' own, which passed our check, and 39% for those, which missed it: d³ and d⁵ ions were too small, and the d⁷ and d⁸ ions of Co, Ni and Cu too large."], "members": [{"member": "F_O, S = 1/2", "note": "on site 1 of Y's 2 kinds (6 O at a mean 2.28 Å in the crystal); never the lowest charge", "HSE06": 7.91, "DD-PBE0": 7.97, "r²SCAN": 8.03, "PBEsol": 6.63}, {"member": "Ge_Y, S = 1/2", "note": "on site 1 of Y's 2 kinds (6 O at a mean 2.28 Å in the crystal) and site 2 of Y's 2 kinds (6 O at a mean 2.28 Å in the crystal); never the lowest charge", "HSE06": 8.81, "DD-PBE0": 8.91, "r²SCAN": 9.06, "PBEsol": 7.71}, {"member": "H_i, S = 1/2", "note": "on site 2 of Y's 2 kinds (6 O at a mean 2.28 Å in the crystal); never the lowest charge", "HSE06": 7.99, "DD-PBE0": 8.08, "r²SCAN": 8.43, "PBEsol": 6.46}, {"member": "Hf_Y, S = 1/2", "note": "on site 1 of Y's 2 kinds (6 O at a mean 2.28 Å in the crystal) and site 2 of Y's 2 kinds (6 O at a mean 2.28 Å in the crystal); never the lowest charge", "HSE06": 7.92, "DD-PBE0": 7.96, "r²SCAN": 8.03, "PBEsol": 6.63}, {"member": "N_O, S = 1/2", "note": "on site 2 of Y's 2 kinds (6 O at a mean 2.28 Å in the crystal); never the lowest charge", "HSE06": 6.51, "DD-PBE0": 6.57, "r²SCAN": 7.7, "PBEsol": 6.11}, {"member": "Si_Y, S = 1/2", "note": "on site 1 of Y's 2 kinds (6 O at a mean 2.28 Å in the crystal) and site 2 of Y's 2 kinds (6 O at a mean 2.28 Å in the crystal); never the lowest charge", "HSE06": 9.23, "DD-PBE0": 9.31, "r²SCAN": 9.37, "PBEsol": 7.77}, {"member": "Zr_Y, S = 1/2", "note": "on site 1 of Y's 2 kinds (6 O at a mean 2.28 Å in the crystal) and site 2 of Y's 2 kinds (6 O at a mean 2.28 Å in the crystal); a small coupling of Zr is rough; never the lowest charge", "HSE06": 7.92, "DD-PBE0": 7.98, "r²SCAN": 8.03, "PBEsol": 6.68}], "agreement": {"margin": 1.0, "all methods": {"on_each_member's_sign": {"agree": 7, "disagree": 0}, "on_each_pair's_order": {"agree": 5, "disagree": 0, "too_close_to_tell": 16}}, "DD-PBE0 against HSE06": {"on_each_member's_sign": {"agree": 7, "disagree": 0}, "on_each_pair's_order": {"agree": 10, "disagree": 0, "too_close_to_tell": 11}, "mean_difference": 0.07, "mean_absolute_difference_as_percent_of_the_mean_size": 0.9, "mean_absolute_difference_in_changes_between_members_as_percent_of_their_mean_size": null}, "r²SCAN against HSE06": {"on_each_member's_sign": {"agree": 7, "disagree": 0}, "on_each_pair's_order": {"agree": 5, "disagree": 0, "too_close_to_tell": 16}, "mean_difference": 0.337, "mean_absolute_difference_as_percent_of_the_mean_size": 4.2, "mean_absolute_difference_in_changes_between_members_as_percent_of_their_mean_size": null}, "PBEsol against HSE06": {"on_each_member's_sign": {"agree": 7, "disagree": 0}, "on_each_pair's_order": {"agree": 6, "disagree": 0, "too_close_to_tell": 15}, "mean_difference": -1.19, "mean_absolute_difference_as_percent_of_the_mean_size": 14.7, "mean_absolute_difference_in_changes_between_members_as_percent_of_their_mean_size": null}}}]}